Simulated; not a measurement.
{"series": "Adsorption of HfCl4 on hydroxylated Al₂O₃, beyond DFT", "what_changes": "its form and face", "about": "These values are gathered from the members' own records, and the series may have further members that aren't given here. A pair of members is compared in the methods that have both. The methods disagree on it if two put it in opposite orders, each by more than any stated margin, and it's otherwise too close to tell if one is within that margin. Signs are counted likewise. A percentage is null where the mean size is within the margin. Agreement between methods doesn't show that they're right.", "quantities": [{"quantity": "adsorption energy, in eV", "methods_and_checks": ["Plane-wave PAW DFT, with one adsorbate in a periodic slab's cell. A learned potential proposed the poses, r²SCAN+rVV10 relaxed the best, and the other functionals took its lowest structure, which they relaxed again on metals and left as it was elsewhere, so another form may be lower in them. Each value is for the lowest structure found in which the adsorbate stays whole, counted from the clean slab and the free adsorbate, and is negative for binding. A member that reacted in every start, or in effect in its lowest structure, is missing. Reactions weren't searched for and no barrier was calculated, so a member with no remark on a lower product may be only metastable too. Members can also differ in their cell, as each one's coverage shows, and unlike surfaces in their slab's thickness and in how fully they're ended. The methods beyond DFT are single points on r²SCAN+rVV10's structures. The RPA takes the whole slab and PBEsol's orbitals, and rSE adds renormalised single excitations. A CCSD(T)-corrected value is RPA+rSE's on the slab, or failing that r²SCAN+rVV10's, plus CCSD(T)'s difference from it on a capped cluster."], "members": [{"member": "hydroxylated α-Al₂O₃(0001), with 15.3 bridging OH per nm²", "note": "0.7 per nm²; Hf bonded to the surface's O at 2.20 Å, hydrogen-bonded; in r²SCAN+rVV10 its class is unchecked against measurements; in RPA+rSE its class is unchecked against measurements", "RPA+rSE": -2.64, "RPA": -2.29, "r²SCAN+rVV10": -2.66, "rev-vdW-DF2": -2.36, "RPBE-D3": -2.19, "HSE06-D3": -2.93, "ωB97M-V": -2.86}, {"member": "amorphous Al₂O₃ with 7.2 OH per nm²", "note": "0.9 per nm²; Hf bonded to the surface's O at 2.19 Å, hydrogen-bonded, with 1 O–H bond of the slab opened; counted from a metastable form of the clean slab; in r²SCAN+rVV10 its class is unchecked against measurements; in RPA+rSE its class is unchecked against measurements", "RPA+rSE": -2.69, "RPA": -2.3, "r²SCAN+rVV10": -2.61, "rev-vdW-DF2": -2.15, "RPBE-D3": -1.84, "HSE06-D3": -2.77, "ωB97M-V": -2.84}], "agreement": {"margin": 0.05, "all methods": {"on_each_member's_sign": {"agree": 2, "disagree": 0}, "on_each_pair's_order": {"agree": 0, "disagree": 0, "too_close_to_tell": 1}}, "RPA against RPA+rSE": {"on_each_member's_sign": {"agree": 2, "disagree": 0}, "on_each_pair's_order": {"agree": 0, "disagree": 0, "too_close_to_tell": 1}, "mean_difference": 0.37, "mean_absolute_difference_as_percent_of_the_mean_size": 13.9, "mean_absolute_difference_in_changes_between_members_as_percent_of_their_mean_size": null}, "r²SCAN+rVV10 against RPA+rSE": {"on_each_member's_sign": {"agree": 2, "disagree": 0}, "on_each_pair's_order": {"agree": 0, "disagree": 0, "too_close_to_tell": 1}, "mean_difference": 0.03, "mean_absolute_difference_as_percent_of_the_mean_size": 1.9, "mean_absolute_difference_in_changes_between_members_as_percent_of_their_mean_size": null}, "rev-vdW-DF2 against RPA+rSE": {"on_each_member's_sign": {"agree": 2, "disagree": 0}, "on_each_pair's_order": {"agree": 0, "disagree": 0, "too_close_to_tell": 1}, "mean_difference": 0.41, "mean_absolute_difference_as_percent_of_the_mean_size": 15.4, "mean_absolute_difference_in_changes_between_members_as_percent_of_their_mean_size": null}, "RPBE-D3 against RPA+rSE": {"on_each_member's_sign": {"agree": 2, "disagree": 0}, "on_each_pair's_order": {"agree": 0, "disagree": 0, "too_close_to_tell": 1}, "mean_difference": 0.65, "mean_absolute_difference_as_percent_of_the_mean_size": 24.4, "mean_absolute_difference_in_changes_between_members_as_percent_of_their_mean_size": null}, "HSE06-D3 against RPA+rSE": {"on_each_member's_sign": {"agree": 2, "disagree": 0}, "on_each_pair's_order": {"agree": 0, "disagree": 0, "too_close_to_tell": 1}, "mean_difference": -0.185, "mean_absolute_difference_as_percent_of_the_mean_size": 6.9, "mean_absolute_difference_in_changes_between_members_as_percent_of_their_mean_size": null}, "ωB97M-V against RPA+rSE": {"on_each_member's_sign": {"agree": 2, "disagree": 0}, "on_each_pair's_order": {"agree": 0, "disagree": 0, "too_close_to_tell": 1}, "mean_difference": -0.185, "mean_absolute_difference_as_percent_of_the_mean_size": 6.9, "mean_absolute_difference_in_changes_between_members_as_percent_of_their_mean_size": null}}}]}